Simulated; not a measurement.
{"property": "energy of slip along a plane", "host": "ZnTe", "host_structure": "zinc-blende", "slip": "slip by 1/2[1 -1 0] on (1 1 0)", "series": ["The slip by 1/2[1 -1 0] on (1 1 0) in zinc-blende crystals", "Slip in zinc-blende ZnTe"], "definition": "It's the generalised stacking-fault energy: the excess over the perfect crystal, for each unit of area, as the crystal above a plane slips on that below. Its highest value is the unstable fault energy, and isn't a dislocation's Peierls barrier. On the straight path the atoms and the cell relax only along the normal. Its second half mirrors its first. On the free path they also relax sideways, at right angles to the vector. No atom relaxes along the vector, and the plane keeps its smallest cell, so a lower route may exist.", "method": "r²SCAN, with plane waves and PAW, in a leaning periodic cell of 20 atoms with no vacuum, and one slip plane in its 22 Å. The learned potential PET-MAD mapped 165 shifts, up to 1.5 Å to either side of the straight path. Its lowest route gave the free path's starts. The plane waves faded out smoothly about a cutoff of 360 eV, with Gaussian smearing of 0.05 eV, and energies are taken to zero width. It was relaxed on 6×5×1 k-points, and its energy is on 11×8×1 (generalised). The DFT code's search for lower electronic states ran on each final structure, and included magnetic ones. HSE06, PBEsol and LDA repeated the highest points as single points on r²SCAN's structures, at 300, 300 and 300 eV. The structures were scaled by 0.992 for PBEsol and 0.981 for LDA, which brings the pure host to that functional's own volume. HSE06 took the coarser mesh, and its energies add r²SCAN's change from that to the finer one. There is no spin–orbit coupling, and no vibration or temperature. Neighbours are listed out to 3.23 Å, or to 1.22 times the nearest one's distance if that is more.", "known_errors": "The energy of slip hasn't been checked against measurements. Cells half as long again moved six curves' tops by 0.3% on average. A search on a wider grid, with about four times the points, found no lower unbroken path for any of 20 curves drawn at random.", "geometry_r2SCAN": {"vector_in_the_printed_cells_ang": [4.324, 0.0, 0.0], "its_length_ang": 4.324, "gap_between_the_atomic_planes_ang": 2.162}, "straight_path": {"highest_energy_mJ_per_m2": {"r2SCAN": 865, "HSE06": 830, "PBEsol": 869, "LDA": 953}, "agreement": "The methods agree on the sign. They span 123, or 14% of their mean size.", "its_share_of_the_vector": 0.5, "steepest_slope_r2SCAN_GPa": 7.15, "curve_r2SCAN": {"share_of_the_vector": [0.062, 0.125, 0.188, 0.25, 0.312, 0.375, 0.438, 0.5], "energy_mJ_per_m2": [21.3, 85.8, 195, 347, 533, 715, 827, 865], "restoring_stress_GPa": [1.58, 3.21, 4.87, 6.38, 7.13, 5.78, 2.35, 0.0], "expansion_along_the_normal_ang": [-0.01, -0.03, -0.07, -0.11, -0.12, -0.02, 0.27, 0.45], "gap_on_the_mesh_eV": [2.23, 2.21, 2.16, 1.93, 1.61, 1.45, 1.65, 1.76], "shortest_distance_across_the_plane_ang": ["Zn–Te 2.65", "Zn–Te 2.67", "Zn–Te 2.71", "Te–Zn 2.78", "Zn–Te 2.90", "Te–Zn 3.13", "Zn–Te 3.49", "Zn–Te 3.77"]}, "at_the_highest_point_r2SCAN": {"on_the_coarser_mesh_mJ_per_m2": 860, "nearest_inequivalent_atoms": [{"element": "Zn", "height_ang": -1.65, "neighbours_ang": "1 Te at 2.533, 2 Te at 2.665", "bader_charge_e": 0.62}, {"element": "Te", "height_ang": -1.34, "neighbours_ang": "1 Zn at 2.653, 2 Zn at 2.665", "bader_charge_e": -0.64}, {"element": "Te", "height_ang": 1.04, "neighbours_ang": "1 Zn at 2.653, 2 Zn at 2.665", "bader_charge_e": -0.63}, {"element": "Zn", "height_ang": 1.34, "neighbours_ang": "1 Te at 2.533, 2 Te at 2.665", "bader_charge_e": 0.62}, {"element": "Zn", "height_ang": 3.21, "neighbours_ang": "3 Te at 2.652, 1 Te at 2.710", "bader_charge_e": 0.6}, {"element": "Te", "height_ang": 3.36, "neighbours_ang": "1 Zn at 2.533, 3 Zn at 2.651", "bader_charge_e": -0.57}], "cell_ang": [[4.323, 0.0, 0.0], [0.0, 6.114, 0.0], [-2.162, 0.0, 22.069]], "atoms_ang": ["Zn 2.162 3.057 0.832", "Te 0.000 4.586 0.871", "Zn 0.000 0.000 3.051", "Te 2.162 1.529 2.998", "Zn 2.162 3.057 5.128", "Te 0.000 4.586 5.212", "Zn 0.000 0.000 7.450", "Te 2.162 1.529 7.293", "Zn 2.162 3.057 9.313", "Te 0.000 4.586 9.619", "Zn 2.162 0.000 12.304", "Te 0.000 1.529 11.998", "Zn 0.000 3.057 14.167", "Te 2.162 4.586 14.325", "Zn 2.162 0.000 16.489", "Te 0.000 1.529 16.405", "Zn 0.000 3.057 18.566", "Te 2.162 4.586 18.619", "Zn 2.162 0.000 20.785", "Te 0.000 1.529 20.747"]}}, "free_path": {"highest_energy_mJ_per_m2": {"r2SCAN": 610, "HSE06": 556, "PBEsol": 661, "LDA": 780}, "agreement": "The methods agree on the sign. They span 224, or 34% of their mean size.", "its_share_of_the_vector": 0.5, "curve_r2SCAN": {"share_of_the_vector": [0.062, 0.125, 0.188, 0.25, 0.312, 0.375, 0.438, 0.5, 0.562, 0.625, 0.688, 0.75, 0.812, 0.875, 0.938], "energy_mJ_per_m2": [21.3, 85.3, 192, 341, 523, 593, 604, 610, 604, 593, 523, 341, 192, 85.3, 21.3], "restoring_stress_GPa": [1.58, 3.17, 4.76, 6.22, 7.06, 0.51, 0.21, 0.0, -0.21, -0.51, -7.06, -6.22, -4.76, -3.17, -1.58], "expansion_along_the_normal_ang": [0.0, -0.02, -0.05, -0.09, -0.1, 1.07, 1.26, 1.33, 1.26, 1.07, -0.1, -0.09, -0.05, -0.02, 0.0], "move_to_the_side_ang": [0.0, 0.0, 0.0, 0.0, 0.0, 0.01, 0.01, 0.0, 0.01, 0.01, 0.0, 0.0, 0.0, 0.0, 0.0], "gap_on_the_mesh_eV": [2.23, 2.22, 2.17, 1.92, 1.58, 2.19, 2.17, 2.16, 2.17, 2.19, 1.58, 1.92, 2.17, 2.22, 2.23], "shortest_distance_across_the_plane_ang": ["Zn–Te 2.65", "Te–Zn 2.67", "Te–Zn 2.70", "Te–Zn 2.75", "Zn–Te 2.87", "Te–Te 4.23", "Te–Te 4.32", "Te–Te 4.37", "Te–Te 4.32", "Te–Te 4.23", "Zn–Te 2.87", "Te–Zn 2.75", "Te–Zn 2.70", "Te–Zn 2.67", "Zn–Te 2.65"]}, "at_the_highest_point_r2SCAN": {"on_the_coarser_mesh_mJ_per_m2": 609, "nearest_inequivalent_atoms": [{"element": "Zn", "height_ang": -2.61, "neighbours_ang": "3 Te at 2.584", "bader_charge_e": 0.58}, {"element": "Te", "height_ang": -1.91, "neighbours_ang": "2 Zn at 2.584, 1 Zn at 2.629", "bader_charge_e": -0.57}, {"element": "Te", "height_ang": 1.21, "neighbours_ang": "2 Zn at 2.585, 1 Zn at 2.629", "bader_charge_e": -0.57}, {"element": "Zn", "height_ang": 1.91, "neighbours_ang": "3 Te at 2.585", "bader_charge_e": 0.58}, {"element": "Zn", "height_ang": 3.45, "neighbours_ang": "1 Te at 2.629, 2 Te at 2.658, 1 Te at 2.683", "bader_charge_e": 0.6}, {"element": "Te", "height_ang": 3.59, "neighbours_ang": "1 Zn at 2.585, 3 Zn at 2.659", "bader_charge_e": -0.6}], "cell_ang": [[4.323, 0.0, 0.0], [0.0, 6.114, 0.0], [-2.162, 0.002, 22.947]], "atoms_ang": ["Zn 2.162 3.008 0.404", "Te 0.000 4.537 0.429", "Zn 0.000 -0.054 2.603", "Te 2.162 1.477 2.565", "Zn 2.162 3.009 4.712", "Te 0.000 4.546 4.775", "Zn 0.000 -0.085 7.010", "Te 2.162 1.456 6.874", "Zn 2.162 3.421 8.552", "Te 0.000 4.654 9.250", "Zn 2.162 0.365 13.067", "Te 0.000 1.599 12.369", "Zn 0.000 2.973 14.610", "Te 2.162 4.514 14.746", "Zn 2.162 -0.047 16.907", "Te 0.000 1.490 16.845", "Zn 0.000 3.004 19.017", "Te 2.162 4.535 19.054", "Zn 2.162 -0.047 21.216", "Te 0.000 1.482 21.190"]}}, "perfect_crystal_r2SCAN": {"space_group": "F-43m (216)", "unstrained_cell_to_which_the_indices_refer": {"a_ang": 6.114, "b_ang": 6.114, "c_ang": 6.114, "alpha": 90.0, "beta": 90.0, "gamma": 90.0}, "bulk_modulus_at_fixed_shape_and_sites_GPa": 50, "unstrained_gap_eV": 1.8, "atoms": [{"element": "Zn", "neighbours_ang": "4 Te at 2.648", "bader_charge_e": 0.61}, {"element": "Te", "neighbours_ang": "4 Zn at 2.648", "bader_charge_e": -0.61}]}, "run_times": ["r²SCAN relaxation of the perfect crystal, in the DFT code (2 atoms): 9 s on 8 vCPUs (AMD EPYC).", "a search of paths of slip on the learned potential PET-MAD (12 atoms): 29 s on 16 vCPUs (AMD EPYC).", "r²SCAN single points of the perfect crystal, in the DFT code (20 atoms): 66 s on 8 vCPUs (Intel Xeon).", "r²SCAN relaxations and single points along a slip, in the DFT code, 3 runs (20 atoms): 199 to 3,455 s each on 16 vCPUs (AMD EPYC 9755, Intel Xeon).", "HSE06 single points on r²SCAN's structures, in the DFT code (20 atoms): 249 s on 16 vCPUs (AMD EPYC).", "PBEsol search for the perfect crystal's volume, in the DFT code (2 atoms): 5 s on 8 vCPUs (AMD EPYC).", "PBEsol single points on r²SCAN's structures, in the DFT code (20 atoms): 86 s on 16 vCPUs (Intel Xeon 6975P-C).", "LDA search for the perfect crystal's volume, in the DFT code (2 atoms): 3 s on 8 vCPUs (AMD EPYC).", "LDA single points on r²SCAN's structures, in the DFT code (20 atoms): 88 s on 16 vCPUs (AMD EPYC 9755)."]}